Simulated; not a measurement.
{"series": "Paramagnetic pairs with a vacancy of Ga in wurtzite GaN, at the charge 0", "what_changes": "its partner (a small v is a vacancy)", "about": "These values are gathered from the members' own records, and the series may have further members that aren't given here. A pair of members is compared in the methods that have both. The methods disagree on it if two put it in opposite orders, each by more than any stated margin, and it's otherwise too close to tell if one is within that margin. Signs are counted likewise. A percentage is null where the mean size is within the margin. Agreement between methods doesn't show that they're right.", "quantities": [{"quantity": "the principal hyperfine coupling of ⁶⁹Ga, for the shell and along the axis where it's largest in HSE06, in MHz", "methods_and_checks": ["These are calculated by DFT in VASP, in HSE06, a dielectric-dependent PBE0, r²SCAN and PBEsol, all at HSE06's static structure, with no spin–orbit coupling. Even in the hybrids, a small isotropic part can be off by tens of per cent or more for that reason, as each record's tests on radicals show. Each cell has one k-point. For the same spin density a coupling goes as 1/S. Against measured couplings, HSE06's median error in size was 7% for nuclei other than transition-metal guests' own, which passed our check, and 39% for those, which missed it: d³ and d⁵ ions were too small, and the d⁷ and d⁸ ions of Co, Ni and Cu too large."], "members": [{"member": "Al_Ga, S = 3/2", "note": "another state is close", "HSE06": -32.4, "DD-PBE0": -31.2, "r²SCAN": -33.6, "PBEsol": -28.5}, {"member": "B_Ga, S = 3/2", "note": "another state is close", "HSE06": -35.3, "DD-PBE0": -33.6, "r²SCAN": -35.3, "PBEsol": -29.7}, {"member": "F_N, S = 1/2", "HSE06": -108.0, "DD-PBE0": -104.0, "r²SCAN": -109.0, "PBEsol": -84.1}, {"member": "Ge_Ga, S = 1", "HSE06": -53.1, "DD-PBE0": -50.9, "r²SCAN": -53.8, "PBEsol": -44.2}, {"member": "H_i, S = 1", "note": "another state is close", "HSE06": -51.6, "DD-PBE0": -49.5, "r²SCAN": -52.1, "PBEsol": -42.9}, {"member": "In_Ga, S = 3/2", "note": "another state is close", "HSE06": -34.1, "r²SCAN": -34.8, "PBEsol": -29.7}, {"member": "Mn_Ga, S = 5/2", "note": "has opposed spins", "HSE06": 30.9, "DD-PBE0": 30.6, "r²SCAN": 35.6, "PBEsol": 35.4}, {"member": "O_N, S = 1", "note": "another state is close", "HSE06": -51.9, "DD-PBE0": -49.5, "r²SCAN": -51.8, "PBEsol": -42.8}, {"member": "S_N, S = 1", "HSE06": -53.3, "DD-PBE0": -51.3, "r²SCAN": -55.1, "PBEsol": -44.7}, {"member": "Sc_Ga, S = 3/2", "note": "another state is close", "DD-PBE0": -33.0, "r²SCAN": -35.1, "PBEsol": -30.1}, {"member": "Si_Ga, S = 1", "note": "another state is close", "HSE06": -55.8, "DD-PBE0": -53.0, "r²SCAN": -55.6, "PBEsol": -45.5}, {"member": "Sn_Ga, S = 1", "HSE06": -53.6, "DD-PBE0": -51.5, "r²SCAN": -54.6, "PBEsol": -45.3}]}, {"quantity": "the principal hyperfine coupling of ¹⁴N, for the shell and along the axis where it's largest in HSE06, in MHz", "methods_and_checks": ["These are calculated by DFT in VASP, in HSE06, a dielectric-dependent PBE0, r²SCAN and PBEsol, all at HSE06's static structure, with no spin–orbit coupling. Even in the hybrids, a small isotropic part can be off by tens of per cent or more for that reason, as each record's tests on radicals show. Each cell has one k-point. For the same spin density a coupling goes as 1/S. Against measured couplings, HSE06's median error in size was 7% for nuclei other than transition-metal guests' own, which passed our check, and 39% for those, which missed it: d³ and d⁵ ions were too small, and the d⁷ and d⁸ ions of Co, Ni and Cu too large."], "members": [{"member": "Al_Ga, S = 3/2", "note": "another state is close"}, {"member": "B_Ga, S = 3/2", "note": "another state is close", "HSE06": 37.9, "DD-PBE0": 36.2, "r²SCAN": 45.2, "PBEsol": 29.6}, {"member": "F_N, S = 1/2", "HSE06": 114.0, "DD-PBE0": 109.0, "r²SCAN": 132.0, "PBEsol": 78.7}, {"member": "Ge_Ga, S = 1", "HSE06": 56.8, "DD-PBE0": 54.0, "r²SCAN": 66.2, "PBEsol": 41.4}, {"member": "H_i, S = 1", "note": "another state is close", "HSE06": 55.0, "DD-PBE0": 52.1, "r²SCAN": 63.9, "PBEsol": 39.2}, {"member": "In_Ga, S = 3/2", "note": "another state is close", "HSE06": 36.9, "DD-PBE0": 34.9, "r²SCAN": 42.9, "PBEsol": 27.7}, {"member": "Mn_Ga, S = 5/2", "note": "has opposed spins", "HSE06": 22.5, "DD-PBE0": 21.3, "r²SCAN": 26.1, "PBEsol": 16.4}, {"member": "O_N, S = 1", "note": "another state is close", "HSE06": 56.2, "DD-PBE0": 53.2, "r²SCAN": 65.0, "PBEsol": 40.8}, {"member": "S_N, S = 1", "HSE06": 57.6, "DD-PBE0": 55.3, "r²SCAN": 68.6, "PBEsol": 41.9}, {"member": "Sc_Ga, S = 3/2", "note": "another state is close", "HSE06": 37.2, "DD-PBE0": 35.3, "r²SCAN": 43.6, "PBEsol": 28.1}, {"member": "Si_Ga, S = 1", "note": "another state is close", "HSE06": 57.0, "DD-PBE0": 54.1, "r²SCAN": 66.3, "PBEsol": 41.9}, {"member": "Sn_Ga, S = 1", "HSE06": 57.5, "DD-PBE0": 55.0, "r²SCAN": 67.9, "PBEsol": 42.8}]}]}